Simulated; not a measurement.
{"material": "P6₃/mmc K₃Bi(10-11) on Fm-3m MnO(100)", "family": "junctions of semiconductors and insulators", "design": {"substrate": "MnO", "film": "K3Bi", "fit": 1}, "method": "One abrupt interface between two stoichiometric slabs in vacuum, at 0 K, with the film strained to the substrate. Indices are on the axes of each space group's standard setting. Each crystal was relaxed beforehand in r²SCAN+rVV10 in VASP. The learned potential PET-MAD ranked its faces and endings, and with D3 chose the arrangement, and but for magnetic metals and some other magnets set the film's thinning and inner displacements and each slab's far face, which DFT holds as they are. r²SCAN+rVV10 in our DFT code (PAW, 480 eV, dipole correction) relaxed up to 6 Å on each side of the interface, and the same atoms of each slab alone, for up to three pairs of endings. The values are those of the pair with the highest work of separation less the cost of its two cuts, which is the potential's less what the bare slabs gain in DFT. Band edges are those of the unstrained bulk crystals in HSE06, plus any spin–orbit shift, lined up by the atoms' potentials in each slab's middle, and followed to the interface along any field there. The spin–orbit shifts of K₃Bi are HSE06's own, on that build. They're how far the whole zone's edges move, against the mean potential, when the coupling is turned on.", "check_against_measurements": {"summary": "The valence offsets were compared with published measurements on 103 pairs, whatever face was measured, and the conduction offsets on 40, many of them derived from measured gaps. They were 0.91 and 0.93 eV off (root mean square). Half of the valence offsets were within 0.38 eV, but 19 missed by over 1 eV, and the worst by 3.9 eV. Sorted afterwards, those with a face that is said to be made neutral by a partly filled plane, or with a warning of a field, did no better than predicting no change, and those with a gap of over 6 eV were about 1.2 eV off. The work and the dipole are unchecked. About a fifth of the library was added after this comparison: most of its magnets, ordered alloys and semimetals, every crystal of over 24 atoms, and those with Pr, Nd or a noble gas.", "properties": {"valence offset": {"bar": "missed, with a mean error in a change of 0.92 eV, against a bar of 0.35 and 1.76 for predicting no change", "least_change_taken_as_resolved": "0.95 eV"}, "conduction offset": {"bar": "missed, with a mean error in a change of 0.70 eV, against a bar of 0.35 and 1.42 for predicting no change", "least_change_taken_as_resolved": "0.95 eV"}}}, "known_limit": "Our DFT code often warns that a k-mesh, which is shifted off Γ, lacks the crystal's symmetry. For 107 bulk crystals with that warning, the HSE06 gaps were within 0.1 eV of VASP's. Its effect on the slabs is untested.", "warnings": ["HSE06 can miss a magnet's gap by over 1 eV. It makes those of iron(III)'s and chromium(III)'s oxides too wide, and those of manganese(II)'s compounds too narrow.", "Nothing tests how far the two crystals would react in time, or whether this interface could be grown. Other faces, endings or oxygen contents can give very different values."], "caution": "Some of these results are doubtful; see the notes after them.", "substrate": {"formula": "MnO", "space_group": "Fm-3m", "lattice_lengths_A": [4.399, 4.399, 4.399], "face": "(100)", "cells_in_the_ending": 1, "outer_planes_before_relaxing": "Mn₂O₂, Mn₂O₂ at 2.2 Å", "on_the_relaxed_bare_face": "each element's outermost atom lies at a depth of 0.0 Å for O and 0.0 Å for Mn", "space_group_note": "The group is that without the spins. The cell was relaxed in a magnetic order of lower symmetry.", "hse06_gap_eV": 3.01, "r2scan_rvv10_gap_without_spin_orbit_coupling_eV": 1.68, "spin_orbit_coupling_included": false, "bare_ionisation_energy_eV": 5.03, "bare_electron_affinity_eV": 2.02}, "film": {"formula": "K3Bi", "space_group": "P6_3/mmc", "lattice_lengths_A": [6.129, 6.129, 10.856], "face": "(10-11)", "cells_in_the_ending": 1, "outer_planes_before_relaxing": "K, K₂ at 0.8 Å, Bi at 1.6 Å, Bi at 2.4 Å", "on_the_relaxed_bare_face": "each element's outermost atom lies at a depth of 0.0 Å for K and 1.5 Å for Bi", "note": "The lattice lengths are the unstrained crystal's, and the bare levels the strained film's.", "hse06_gap_eV": 0.06, "r2scan_rvv10_gap_without_spin_orbit_coupling_eV": 0.44, "spin_orbit_coupling_included": true, "bare_ionisation_energy_eV": 2.22, "bare_electron_affinity_eV": 2.16}, "fit": "1 cell of K₃Bi(10-11) on 4 of MnO(100), with [1-210] along [011], in 77.4 Å² and 184 atoms; the film is strained by +2.5% and +1.9% in the plane and −1.3% along its normal", "values": {"valence_offset_eV": 1.62, "conduction_offset_eV": -1.32, "work_of_separation_J_per_m2": 0.45, "shortest_distance_across_A": 2.64, "interface_dipole_eV": -1.19, "alignment": "straddling (type I), with the lower conduction edge in K₃Bi and the higher valence edge in K₃Bi"}, "standard_errors": {}, "definitions": {"valence_offset_eV": "The film's valence edge less the substrate's.", "conduction_offset_eV": "The film's conduction edge less the substrate's.", "work_of_separation_J_per_m2": "The energy to part the interface into two relaxed slabs, with the film still strained.", "shortest_distance_across_A": "The shortest distance between an atom of the substrate and one of the film.", "interface_dipole_eV": "How far joining raises the film's levels against the substrate's, from where a common vacuum level puts them."}, "search": ["the learned potential PET-MAD, with D3's dispersion, relaxed 32 placings of 2 pairs of endings, and has a work of separation of 0.21 J/m² for this one", "MnO ends, before relaxing and in one cell of its face, in Mn₂O₂, Mn₂O₂ at 2.2 Å", "K₃Bi ends, before relaxing and in one cell of its face, in K, K₂ at 0.8 Å, Bi at 1.6 Å, Bi at 2.4 Å", "the potential has no spin, and was given Mg in place of Mn", "in the search, magnetic MnO kept its bulk's structure throughout"], "other_endings": ["in the same DFT with K₃Bi ending in K, K₂ at 1.6 Å, Bi at 2.4 Å, which ranks 0.08 J/m² behind: valence offset +1.96 eV, conduction offset −0.99 eV, dipole −0.92 eV and work of separation 0.41 J/m², with a bare ionisation energy of 2.15 eV for K₃Bi and K–O nearest across (its joined cell's furthest atom, of K, moved 1.31 Å; less sure, for a rearranged joined cell)"], "bonding": "shortest distance across 2.64 Å (K–O, the film's atom first); contacts within 1.17 times their covalent radii and 0.7 Å of both atoms' shortest: K–O 3.9 per nm² at 2.64–2.80 Å, K–Mn 2.6 per nm² at 3.43–3.44 Å", "magnetism": ["bulk MnO is antiferromagnetic, with 4.4 µB on Mn, which came lowest from 3 collinear starts in VASP's r²SCAN before it was relaxed, by 50 meV for each magnetic atom; longer and non-collinear orders weren't tried, and the real crystal's may differ", "in our DFT code's spheres, which differ from VASP's, its magnetic atoms nearest the interface have 4.1 to 4.2 µB on Mn, against 4.1 µB on Mn at the bare face; inside the slab they have 4.2 µB on Mn", "MnO's cells are counted as magnetic ones, and its slab's moments needn't cancel", "with spins started as in the bulk, the joined cell has 0.0 µB, and its parts 0.0"], "moments_of_the_structures_atoms_bohr_magnetons": [4.16, 0.04, -4.16, -0.04, 4.16, -0.01, -4.16, 0.01, 4.16, 0.0, -4.16, -0.0, 4.16, -0.0, -4.16, 0.0, 4.16, 0.0, -4.16, -0.0, 4.16, 0.0, -4.16, -0.0, 4.15, 0.0, -4.15, 0.0, 4.15, 0.03, -4.12, -0.01, 4.15, -0.04, -4.09, 0.04, 4.16, 0.04, -4.16, -0.04, 4.16, -0.01, -4.16, 0.01, 4.16, 0.0, -4.16, -0.0, 4.16, -0.0, -4.16, 0.0, 4.16, 0.0, -4.16, -0.0, 4.16, 0.0, -4.16, -0.0, 4.15, 0.0, -4.15, 0.0, 4.11, 0.03, -4.12, -0.01, 4.15, -0.06, -4.09, 0.05, 4.16, 0.04, -4.16, -0.04, 4.16, -0.01, -4.16, 0.01, 4.16, 0.0, -4.16, -0.0, 4.16, -0.0, -4.16, 0.0, 4.16, 0.0, -4.16, 0.0, 4.16, -0.0, -4.16, 0.0, 4.15, -0.0, -4.16, -0.0, 4.03, 0.0, -4.14, -0.01, 4.06, -0.02, -4.09, 0.04, 4.16, 0.04, -4.16, -0.04, 4.16, -0.01, -4.16, 0.01, 4.16, 0.0, -4.16, -0.0, 4.16, -0.0, -4.16, 0.0, 4.16, -0.0, -4.16, 0.0, 4.15, -0.0, -4.16, 0.0, 4.15, -0.0, -4.15, 0.0, 4.1, 0.0, -4.12, -0.01, 4.06, -0.02, -4.09, 0.02, 0.0, 0.0, -0.0, 0.0, 0.0, 0.0, 0.0, 0.0, 0.0, 0.0, 0.0, 0.0, 0.0, 0.0, 0.0, 0.0, 0.0, 0.0, 0.0, 0.0, 0.0, 0.0, 0.0, 0.0, 0.0, 0.0, -0.0, 0.0, 0.0, 0.0, 0.0, -0.0, 0.0, 0.01, -0.0, 0.0, -0.01, -0.0, 0.0, 0.0], "structure": {"cell_A": [[-6.282, 0.0, 0.0], [-3.141, -12.316, 0.0], [0.0, 0.0, 56.0]], "symbols": "Mn O Mn O Mn O Mn O Mn O Mn O Mn O Mn O Mn O Mn O Mn O Mn O Mn O Mn O Mn O Mn O Mn O Mn O Mn O Mn O Mn O Mn O Mn O Mn O Mn O Mn O Mn O Mn O Mn O Mn O Mn O Mn O Mn O Mn O Mn O Mn O Mn O Mn O Mn O Mn O Mn O Mn O Mn O Mn O Mn O Mn O Mn O Mn O Mn O Mn O Mn O Mn O Mn O Mn O Mn O Mn O Mn O Mn O Mn O Mn O Mn O Mn O Mn O Mn O Mn O Mn O Mn O Mn O Mn O Mn O Mn O Mn O K K K Bi Bi K K K K K K Bi Bi K K K K K K Bi Bi K K K K K K Bi Bi K K K K K K Bi Bi K K K", "substrate_atoms": 144, "positions_from_the_learned_potential_A": [[-6.28, -0.5, 6.93], [-4.71, -5.12, 6.93], [-6.28, -3.58, 6.93], [-4.71, -2.04, 6.93], [-4.71, -5.06, 9.12], [-6.28, -3.52, 9.12], [-4.71, -1.98, 9.12], [-6.28, -0.44, 9.12], [-6.28, -3.46, 11.32], [-4.71, -1.92, 11.32], [-6.28, -0.38, 11.32], [-4.71, -5.0, 11.32], [-4.71, -1.85, 13.52], [-6.28, -0.31, 13.52], [-4.71, -4.93, 13.52], [-6.28, -3.39, 13.52], [-6.28, -0.25, 15.72], [-4.71, -4.87, 15.72], [-6.28, -3.33, 15.72], [-4.71, -1.79, 15.72], [-4.71, -4.81, 17.92], [-6.28, -3.27, 17.92], [-4.71, -1.73, 17.92], [-6.28, -0.19, 17.92], [-6.28, -3.2, 20.12], [-4.71, -1.67, 20.12], [-6.28, -0.13, 20.12], [-4.71, -4.74, 20.12], [-4.71, -1.6, 22.31], [-6.28, -0.06, 22.31], [-4.71, -4.68, 22.31], [-6.28, -3.14, 22.31], [-6.28, -6.16, 24.51], [-4.71, -4.62, 24.51], [-6.28, -3.08, 24.51], [-4.71, -1.54, 24.51], [-3.14, -0.5, 6.93], [-1.57, -5.12, 6.93], [-3.14, -3.58, 6.93], [-1.57, -2.04, 6.93], [-1.57, -5.06, 9.12], [-3.14, -3.52, 9.12], [-1.57, -1.98, 9.12], [-3.14, -0.44, 9.12], [-3.14, -3.46, 11.32], [-1.57, -1.92, 11.32], [-3.14, -0.38, 11.32], [-1.57, -5.0, 11.32], [-1.57, -1.85, 13.52], [-3.14, -0.31, 13.52], [-1.57, -4.93, 13.52], [-3.14, -3.39, 13.52], [-3.14, -0.25, 15.72], [-1.57, -4.87, 15.72], [-3.14, -3.33, 15.72], [-1.57, -1.79, 15.72], [-1.57, -4.81, 17.92], [-3.14, -3.27, 17.92], [-1.57, -1.73, 17.92], [-3.14, -0.19, 17.92], [-3.14, -3.2, 20.12], [-1.57, -1.67, 20.12], [-3.14, -0.13, 20.12], [-1.57, -4.74, 20.12], [-1.57, -1.6, 22.31], [-3.14, -0.06, 22.31], [-1.57, -4.68, 22.31], [-3.14, -3.14, 22.31], [-3.14, -6.16, 24.51], [-1.57, -4.62, 24.51], [-3.14, -3.08, 24.51], [-1.57, -1.54, 24.51], [-6.28, -6.66, 6.93], [-4.71, -11.28, 6.93], [-6.28, -9.74, 6.93], [-4.71, -8.2, 6.93], [-4.71, -11.22, 9.12], [-6.28, -9.68, 9.12], [-4.71, -8.14, 9.12], [-6.28, -6.6, 9.12], [-6.28, -9.61, 11.32], [-4.71, -8.07, 11.32], [-6.28, -6.53, 11.32], [-4.71, -11.15, 11.32], [-4.71, -8.01, 13.52], [-6.28, -6.47, 13.52], [-4.71, -11.09, 13.52], [-6.28, -9.55, 13.52], [-6.28, -6.41, 15.72], [-4.71, -11.03, 15.72], [-6.28, -9.49, 15.72], [-4.71, -7.95, 15.72], [-4.71, -10.96, 17.92], [-6.28, -9.43, 17.92], [-4.71, -7.89, 17.92], [-6.28, -6.35, 17.92], [-6.28, -9.36, 20.12], [-4.71, -7.82, 20.12], [-6.28, -6.28, 20.12], [-4.71, -10.9, 20.12], [-4.71, -7.76, 22.31], [-6.28, -6.22, 22.31], [-4.71, -10.84, 22.31], [-6.28, -9.3, 22.31], [-3.14, -0.0, 24.51], [-4.71, -10.78, 24.51], [-6.28, -9.24, 24.51], [-4.71, -7.7, 24.51], [-3.14, -6.66, 6.93], [-7.85, -11.28, 6.93], [-3.14, -9.74, 6.93], [-7.85, -8.2, 6.93], [-7.85, -11.22, 9.12], [-3.14, -9.68, 9.12], [-7.85, -8.14, 9.12], [-3.14, -6.6, 9.12], [-3.14, -9.61, 11.32], [-7.85, -8.07, 11.32], [-3.14, -6.53, 11.32], [-7.85, -11.15, 11.32], [-7.85, -8.01, 13.52], [-3.14, -6.47, 13.52], [-7.85, -11.09, 13.52], [-3.14, -9.55, 13.52], [-3.14, -6.41, 15.72], [-7.85, -11.03, 15.72], [-3.14, -9.49, 15.72], [-7.85, -7.95, 15.72], [-7.85, -10.96, 17.92], [-3.14, -9.43, 17.92], [-7.85, -7.89, 17.92], [-3.14, -6.35, 17.92], [-3.14, -9.36, 20.12], [-7.85, -7.82, 20.12], [-3.14, -6.28, 20.12], [-7.85, -10.9, 20.12], [-7.85, -7.76, 22.31], [-3.14, -6.22, 22.31], [-7.85, -10.84, 22.31], [-3.14, -9.3, 22.31], [0.0, 0.0, 24.51], [-7.85, -10.78, 24.51], [-3.14, -9.24, 24.51], [-7.85, -7.7, 24.51], [-7.88, -8.13, 49.07], [-4.72, -4.64, 48.81], [-1.58, -0.7, 48.67], [-7.86, -11.24, 47.58], [-1.58, -4.67, 47.11], [-4.72, -2.06, 46.07], [-4.72, -10.15, 46.29], [-7.86, -7.94, 45.28], [-4.72, -5.53, 44.69], [-1.58, -3.03, 43.83], [-7.86, -11.24, 43.82], [-4.72, -8.78, 43.03], [-4.72, -2.24, 42.27], [-4.72, -12.1, 41.48], [-7.86, -7.99, 41.47], [-4.72, -5.54, 40.69], [-1.58, -3.11, 39.91], [-4.72, -0.65, 39.13], [-4.72, -8.87, 39.12], [-7.86, -6.4, 38.32], [-4.72, -12.18, 37.57], [-7.86, -9.72, 36.77], [-4.72, -5.62, 36.76], [-1.58, -3.16, 35.98], [-4.72, -0.73, 35.2], [-4.72, -10.59, 34.42], [-7.86, -6.49, 34.41], [-4.72, -4.03, 33.61], [-7.86, -9.81, 32.86], [-4.72, -7.34, 32.06], [-1.58, -3.24, 32.05], [-4.72, -0.83, 31.23], [-4.7, -10.75, 30.78], [-7.85, -8.44, 29.45], [-4.68, -4.25, 29.78], [-1.57, -1.66, 28.84], [-4.71, -7.41, 28.26], [-1.57, -5.2, 27.55], [-4.72, -1.4, 27.37], [-4.75, -10.71, 27.31]], "relaxed_positions_A": [[-6.28, -0.5, 6.93], [-4.71, -5.12, 6.93], [-6.28, -3.58, 6.93], [-4.71, -2.04, 6.93], [-4.71, -5.06, 9.12], [-6.28, -3.52, 9.12], [-4.71, -1.98, 9.12], [-6.28, -0.44, 9.12], [-6.28, -3.46, 11.32], [-4.71, -1.92, 11.32], [-6.28, -0.38, 11.32], [-4.71, -5.0, 11.32], [-4.71, -1.85, 13.52], [-6.28, -0.31, 13.52], [-4.71, -4.93, 13.52], [-6.28, -3.39, 13.52], [-6.28, -0.25, 15.72], [-4.71, -4.87, 15.72], [-6.28, -3.33, 15.72], [-4.71, -1.79, 15.72], [-4.71, -4.81, 17.92], [-6.28, -3.27, 17.92], [-4.71, -1.73, 17.92], [-6.28, -0.19, 17.92], [-6.28, -3.22, 20.12], [-4.71, -1.67, 20.12], [-6.28, -0.12, 20.12], [-4.71, -4.75, 20.12], [-4.71, -1.63, 22.32], [-6.27, -0.06, 22.31], [-4.71, -4.71, 22.34], [-6.28, -3.15, 22.33], [-6.23, -6.2, 24.61], [-4.71, -4.59, 24.49], [-6.3, -3.09, 24.47], [-4.71, -1.54, 24.56], [-3.14, -0.5, 6.93], [-1.57, -5.12, 6.93], [-3.14, -3.58, 6.93], [-1.57, -2.04, 6.93], [-1.57, -5.06, 9.12], [-3.14, -3.52, 9.12], [-1.57, -1.98, 9.12], [-3.14, -0.44, 9.12], [-3.14, -3.46, 11.32], [-1.57, -1.92, 11.32], [-3.14, -0.38, 11.32], [-1.57, -5.0, 11.32], [-1.57, -1.85, 13.52], [-3.14, -0.31, 13.52], [-1.57, -4.93, 13.52], [-3.14, -3.39, 13.52], [-3.14, -0.25, 15.72], [-1.57, -4.87, 15.72], [-3.14, -3.33, 15.72], [-1.57, -1.79, 15.72], [-1.57, -4.81, 17.92], [-3.14, -3.27, 17.92], [-1.57, -1.73, 17.92], [-3.14, -0.19, 17.92], [-3.14, -3.22, 20.12], [-1.57, -1.67, 20.11], [-3.14, -0.12, 20.12], [-1.57, -4.74, 20.12], [-1.57, -1.62, 22.29], [-3.15, -0.06, 22.31], [-1.57, -4.72, 22.37], [-3.14, -3.15, 22.33], [-3.2, -6.2, 24.61], [-1.57, -4.64, 24.61], [-3.13, -3.09, 24.47], [-1.57, -1.54, 24.44], [-6.28, -6.66, 6.93], [-4.71, -11.28, 6.93], [-6.28, -9.74, 6.93], [-4.71, -8.2, 6.93], [-4.71, -11.22, 9.12], [-6.28, -9.68, 9.12], [-4.71, -8.14, 9.12], [-6.28, -6.6, 9.12], [-6.28, -9.61, 11.32], [-4.71, -8.07, 11.32], [-6.28, -6.53, 11.32], [-4.71, -11.15, 11.32], [-4.71, -8.01, 13.52], [-6.28, -6.47, 13.52], [-4.71, -11.09, 13.52], [-6.28, -9.55, 13.52], [-6.28, -6.41, 15.72], [-4.71, -11.03, 15.72], [-6.28, -9.49, 15.72], [-4.71, -7.95, 15.72], [-4.71, -10.96, 17.92], [-6.28, -9.43, 17.92], [-4.71, -7.89, 17.92], [-6.28, -6.35, 17.92], [-6.29, -9.37, 20.12], [-4.71, -7.82, 20.11], [-6.29, -6.28, 20.12], [-4.71, -10.91, 20.12], [-4.71, -7.74, 22.28], [-6.29, -6.21, 22.33], [-4.71, -10.82, 22.34], [-6.29, -9.33, 22.31], [-3.13, -0.0, 24.44], [-4.71, -10.8, 24.56], [-6.29, -9.17, 24.51], [-4.71, -7.75, 24.35], [-3.14, -6.66, 6.93], [-7.85, -11.28, 6.93], [-3.14, -9.74, 6.93], [-7.85, -8.2, 6.93], [-7.85, -11.22, 9.12], [-3.14, -9.68, 9.12], [-7.85, -8.14, 9.12], [-3.14, -6.6, 9.12], [-3.14, -9.61, 11.32], [-7.85, -8.07, 11.32], [-3.14, -6.53, 11.32], [-7.85, -11.15, 11.32], [-7.85, -8.01, 13.52], [-3.14, -6.47, 13.52], [-7.85, -11.09, 13.52], [-3.14, -9.55, 13.52], [-3.14, -6.41, 15.72], [-7.85, -11.03, 15.72], [-3.14, -9.49, 15.72], [-7.85, -7.95, 15.72], [-7.85, -10.96, 17.92], [-3.14, -9.43, 17.92], [-7.85, -7.89, 17.92], [-3.14, -6.35, 17.92], [-3.13, -9.37, 20.12], [-7.85, -7.82, 20.12], [-3.13, -6.28, 20.12], [-7.85, -10.91, 20.11], [-7.85, -7.74, 22.34], [-3.13, -6.21, 22.33], [-7.85, -10.83, 22.34], [-3.13, -9.33, 22.31], [-0.01, -0.0, 24.44], [-7.85, -10.8, 24.54], [-3.13, -9.17, 24.51], [-7.85, -7.7, 24.48], [-7.87, -8.16, 49.04], [-4.71, -4.67, 48.77], [-1.57, -0.73, 48.63], [-7.85, -11.27, 47.54], [-1.57, -4.7, 47.07], [-4.71, -2.1, 46.04], [-4.71, -10.19, 46.26], [-7.85, -7.98, 45.24], [-4.71, -5.57, 44.65], [-1.56, -3.06, 43.8], [-7.85, -11.28, 43.79], [-4.71, -8.81, 42.99], [-4.71, -2.28, 42.24], [-4.71, -12.13, 41.44], [-7.85, -8.03, 41.43], [-4.71, -5.58, 40.65], [-1.56, -3.14, 39.87], [-4.7, -0.69, 39.09], [-4.71, -8.9, 39.08], [-7.85, -6.44, 38.28], [-4.71, -12.22, 37.53], [-7.85, -9.76, 36.73], [-4.71, -5.65, 36.72], [-1.56, -3.2, 35.94], [-4.71, -0.77, 35.16], [-4.7, -10.63, 34.38], [-7.85, -6.53, 34.37], [-4.71, -4.06, 33.58], [-7.85, -9.84, 32.82], [-4.71, -7.38, 32.03], [-1.56, -3.28, 32.02], [-4.71, -0.82, 31.21], [-4.7, -10.79, 30.77], [-7.85, -8.36, 29.31], [-4.7, -4.22, 29.77], [-1.57, -1.61, 28.94], [-4.7, -7.24, 27.86], [-1.56, -5.0, 27.39], [-4.71, -1.4, 27.25], [-4.72, -10.78, 27.2]], "largest_force_eV_per_A": 0.153}, "notes_on_the_results": {"warnings": ["Spin–orbit coupling may close or invert K₃Bi's gap, so its edges may be out by a few tenths of an eV.", "The comparison with measurements had no search of the whole zone, and took every spin–orbit shift from r²SCAN, so it doesn't test how the edges of K₃Bi are found here."]}, "run_times": ["structure search with the learned potential PET-MAD and D3 (184 atoms): 224 s on 16 vCPUs (AMD EPYC).", "r²SCAN+rVV10 potentials and edges of a bulk crystal in our DFT code, 2 runs (4 to 8 atoms): 5 to 8 s each on 16 vCPUs (AMD EPYC).", "HSE06 band edges of a bulk crystal in our DFT code, 2 runs (4 to 8 atoms): 9 to 17 s each on 16 vCPUs (AMD EPYC).", "r²SCAN+rVV10 relaxation of a slab in our DFT code, 2 runs (184 atoms): 2,331 to 2,569 s each on 60 vCPUs (Intel Xeon).", "r²SCAN+rVV10 single point of a slab in our DFT code, 2 runs (184 atoms): 347 to 417 s each on 60 vCPUs (Intel Xeon).", "r²SCAN+rVV10 relaxation of a slab in our DFT code, 3 runs (40 to 144 atoms): 47 to 129 s each on 16 vCPUs (AMD EPYC, Intel Xeon).", "r²SCAN+rVV10 single point of a slab in our DFT code, 3 runs (40 to 144 atoms): 44 to 129 s each on 16 vCPUs (Intel Xeon).", "HSE06 band edges of MnO, at listed points and over the zone, in our DFT code (4 atoms): 10 s on 16 vCPUs (Intel Xeon).", "HSE06 band edges of K₃Bi, at listed points and over the zone, in our DFT code (8 atoms): 13 s on 16 vCPUs (Intel Xeon).", "HSE06 band edges of K₃Bi over the zone, without and with spin–orbit coupling, each started from r²SCAN, in our DFT code (8 atoms): 55 s on 16 vCPUs (Intel Xeon)."]}